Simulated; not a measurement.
{"formula": "Ba3MgRhO6", "space_group": "R-3c", "property": "Bader charges", "method": {"name": "r²SCAN, with Bader's analysis of the density", "program": "our DFT code", "known_error": "In our tests on over 100 crystals, our DFT code's and VASP's mean charges of an element differed by 0.01 e in the median, and by about 0.3 e at most, in perchlorates, where our DFT code's match a calculation with all the electrons."}, "notes": ["A Bader charge is not an oxidation state: in a salt it's usually smaller, and in an alloy it also counts how the atoms share the space.", "Our own script averages the atoms' charges, and gives any maximum of the density on a bond between two like atoms of a non-metal or metalloid to those atoms.", "The remaining notes are on the crystal's structure and ground state.", "r²SCAN can choose the wrong magnetic order, or give one to a crystal that really has none."], "caution": "The crystal's structure or ground state is in some doubt; see the notes after the results.", "structure": {"cell": {"a": 10.175, "c": 11.232}, "sites": [["Ba", "18e", 0.3642, 0, 0.25], ["Mg", "6a", 0, 0, 0.25], ["Rh", "6b", 0, 0, 0], ["O", "36f", 0.0184, 0.1623, 0.3853]], "relaxed_in": "r²SCAN", "starting_structure": "a guess, made by putting other elements into another crystal's structure, and relaxing or resizing it with learned potentials"}, "values": {"mean_charges_e": {"Ba": 1.54, "Mg": 1.74, "Rh": 1.49, "O": -1.31}, "mean_basin_volumes_Å3": {"Ba": 22.5, "Mg": 5.2, "Rh": 10.8, "O": 14.0}}, "ground_state": {"method": "r²SCAN", "program": "our DFT code", "energy_above_hull_meV_per_atom": 0, "magnetic_order": "ferromagnetic", "kind_of_order_is_decided_in_this_method": false}, "notes_on_the_results": {"notes": ["The remaining notes are on the crystal's structure and ground state.", "The magnetic order is undecided, since the lowest states are too close to rank with confidence.", "A distortion to a lower symmetry strains the crystal by up to 1.1% and shifts atoms by up to 0.04 Å, which is averaged out in the structure that is given.", "Without a U, the gap in r²SCAN of a compound with moments on an open d shell can be several times too narrow.", "The ground state leaves out spin–orbit coupling, which is strong on Rh, and can change or remove the moments, and with them the order and any gap."]}, "run_times": {"this_property": ["Our DFT code, r²SCAN single point with Bader charges (22 atoms, 128 k-points, spin-polarised): 44 s on 16 vCPUs (AMD EPYC)."]}}